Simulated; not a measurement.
{"formula": "MgRh4Ga3", "space_group": "R-3m", "property": "plasma frequency and Fermi velocity", "method": {"name": "r²SCAN", "program": "The DFT code and BoltzTraP2 26.3.1", "known_error": "In our tests on 28 metals, its plasma frequencies missed the measured ones by 13% in the median and were mostly too high, most of all in the magnets Fe and FeSn, at 1.7 and 2.6 times the measured."}, "notes": ["BoltzTraP2 interpolated the bands from 213 irreducible k-points. The sums over the Fermi surface are at 300 K, without spin–orbit coupling. The plasma frequency is Drude's, unscreened. All electrons are taken to have one mean free path λ, which isn't calculated. Correlations that make electrons heavier are left out."], "values": {"plasma_frequency_eV": 4.67, "rms_fermi_velocity_1e5_m_per_s": 7.59, "resistivity_times_mean_free_path_1e-16_ohm_m2": 20.7, "lowest_plasma_frequency_eV": 4.53, "highest_plasma_frequency_eV": 4.75, "resistivity_times_mean_free_path_along_best_axis_1e-16_ohm_m2": 20.5, "resistivity_times_mean_free_path_along_worst_axis_1e-16_ohm_m2": 21.3}, "structure": {"cell": {"a": 4.265, "c": 20.843}, "sites": [["Mg", "3a", 0, 0, 0], ["Rh", "6c", 0, 0, 0.1282], ["Rh", "6c", 0, 0, 0.3784], ["Ga", "3b", 0, 0, 0.5], ["Ga", "6c", 0, 0, 0.2533]], "relaxed_in": "r²SCAN", "starting_structure": "a guess, made by putting other elements into another crystal's structure, and relaxing or resizing it with learned potentials"}, "ground_state": {"method": "r²SCAN", "program": "dft", "energy_above_hull_meV_per_atom": 0, "magnetic_order": "none"}, "notes_on_the_results": {"notes": ["The plasma frequency is 4.75 eV in the ab plane and 4.53 along c, with a root mean square of 4.67. On their own k-mesh, these sums have 0.20 states per eV and atom at the Fermi level.", "The resistivity times λ is 20.5 × 10⁻¹⁶ Ω m² in the ab plane and 21.3 along c, with a harmonic mean of 20.7."]}, "run_times": {"this_property": ["r²SCAN single point with band energies (8 atoms, 500 k-points, bands at 98 k-points): 20 s on 4 vCPUs (AMD EPYC).", "r²SCAN single point with band energies, 2 runs (8 atoms, 500 k-points): 8 s (bands at 213 k-points) and 9 s (bands at 320 k-points) on 16 vCPUs (AMD EPYC).", "BoltzTraP2, band interpolation and Boltzmann transport, 2 runs (8 atoms, 4 bands): 11 s (98 irreducible k-points) and 12 s (213 irreducible k-points) on 4 vCPUs (AMD EPYC).", "Together these used 7.4 vCPU-minutes."]}}